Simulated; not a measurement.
{"series": "The 180° wall on (010), with the tetragonal pattern reversed and the polar layers in register, which is locally Pbca, moving so that the threefold oxygens pass through the cations' plane, into the next tetrahedron along c, with H in place of O, with a charge of +1, at (0.25, 0.75, 0.25) of the non-polar parent's cell, in a supercell of 168 sites", "what_changes": "the crystal", "about": "These values are gathered from the members' own records, and the series may have further members that aren't given here. A pair of members is compared in the methods that have both. The methods disagree on it if two put it in opposite orders, each by more than any stated margin, and it's otherwise too close to tell if one is within that margin. Signs are counted likewise. A percentage is null where the mean size is within the margin. Agreement between methods doesn't show that they're right.", "quantities": [{"quantity": "the defect's binding energy to the wall, in eV", "methods_and_checks": ["Plane-wave PAW DFT at 0 K in the DFT code. The structures are r²SCAN+rVV10's, and the other methods are single points on those, scaled to their own lattices. No measured binding energy was found. In cells of 1.5 to 2.25 times the area, those of 54 cases in wurtzites changed on average by 7% of their mean size (one more took another form), three in PbTiO₃ by 27% and nine in HfO₂ by 23%."], "members": [{"member": "HfO₂", "r²SCAN+rVV10": 0.001, "r²SCAN": 0.001, "PBEsol": 0.001, "LDA": 0.001, "HSE06": 0.0}, {"member": "Hf₀.₅Zr₀.₅O₂ (ordered, in planes that alternate along c)", "r²SCAN+rVV10": 0.003, "r²SCAN": 0.004, "PBEsol": 0.004, "LDA": 0.004, "HSE06": 0.001}], "agreement": {"margin": 0.02, "all methods": {"on_each_member's_sign": {"agree": 0, "disagree": 0, "too_close_to_tell": 2}, "on_each_pair's_order": {"agree": 0, "disagree": 0, "too_close_to_tell": 1}}, "r²SCAN against r²SCAN+rVV10": {"on_each_member's_sign": {"agree": 0, "disagree": 0, "too_close_to_tell": 2}, "on_each_pair's_order": {"agree": 0, "disagree": 0, "too_close_to_tell": 1}, "mean_difference": 0.0005, "mean_absolute_difference_as_percent_of_the_mean_size": null, "mean_absolute_difference_in_changes_between_members_as_percent_of_their_mean_size": null}, "PBEsol against r²SCAN+rVV10": {"on_each_member's_sign": {"agree": 0, "disagree": 0, "too_close_to_tell": 2}, "on_each_pair's_order": {"agree": 0, "disagree": 0, "too_close_to_tell": 1}, "mean_difference": 0.0005, "mean_absolute_difference_as_percent_of_the_mean_size": null, "mean_absolute_difference_in_changes_between_members_as_percent_of_their_mean_size": null}, "LDA against r²SCAN+rVV10": {"on_each_member's_sign": {"agree": 0, "disagree": 0, "too_close_to_tell": 2}, "on_each_pair's_order": {"agree": 0, "disagree": 0, "too_close_to_tell": 1}, "mean_difference": 0.0005, "mean_absolute_difference_as_percent_of_the_mean_size": null, "mean_absolute_difference_in_changes_between_members_as_percent_of_their_mean_size": null}, "HSE06 against r²SCAN+rVV10": {"on_each_member's_sign": {"agree": 0, "disagree": 0, "too_close_to_tell": 2}, "on_each_pair's_order": {"agree": 0, "disagree": 0, "too_close_to_tell": 1}, "mean_difference": -0.0015, "mean_absolute_difference_as_percent_of_the_mean_size": null, "mean_absolute_difference_in_changes_between_members_as_percent_of_their_mean_size": null}}}, {"quantity": "the barrier of the step through the defect, as the mean of its two directions, less the clean wall's, in eV", "methods_and_checks": ["Plane-wave PAW DFT at 0 K in the DFT code. The structures are r²SCAN+rVV10's, and the other methods are single points on those, scaled to their own lattices. These barriers are for a periodic cell, and none has been checked against a measurement. In AlN eight defects' effects on one changed by 100% of their mean size, on average, in a cell of twice the area."], "members": [{"member": "HfO₂", "note": "Switching carries the defect along, and a wall that leaves it behind wasn't calculated.", "r²SCAN+rVV10": -0.002, "r²SCAN": -0.001, "PBEsol": -0.005, "LDA": -0.01, "HSE06": 0.001}, {"member": "Hf₀.₅Zr₀.₅O₂ (ordered, in planes that alternate along c)", "note": "Switching carries the defect along, and a wall that leaves it behind wasn't calculated.", "r²SCAN+rVV10": 0.014, "r²SCAN": 0.015, "PBEsol": 0.01, "LDA": 0.006, "HSE06": 0.016}], "agreement": {"margin": 0.02, "all methods": {"on_each_member's_sign": {"agree": 0, "disagree": 0, "too_close_to_tell": 2}, "on_each_pair's_order": {"agree": 0, "disagree": 0, "too_close_to_tell": 1}}, "r²SCAN against r²SCAN+rVV10": {"on_each_member's_sign": {"agree": 0, "disagree": 0, "too_close_to_tell": 2}, "on_each_pair's_order": {"agree": 0, "disagree": 0, "too_close_to_tell": 1}, "mean_difference": 0.001, "mean_absolute_difference_as_percent_of_the_mean_size": null, "mean_absolute_difference_in_changes_between_members_as_percent_of_their_mean_size": null}, "PBEsol against r²SCAN+rVV10": {"on_each_member's_sign": {"agree": 0, "disagree": 0, "too_close_to_tell": 2}, "on_each_pair's_order": {"agree": 0, "disagree": 0, "too_close_to_tell": 1}, "mean_difference": -0.0035, "mean_absolute_difference_as_percent_of_the_mean_size": null, "mean_absolute_difference_in_changes_between_members_as_percent_of_their_mean_size": null}, "LDA against r²SCAN+rVV10": {"on_each_member's_sign": {"agree": 0, "disagree": 0, "too_close_to_tell": 2}, "on_each_pair's_order": {"agree": 0, "disagree": 0, "too_close_to_tell": 1}, "mean_difference": -0.008, "mean_absolute_difference_as_percent_of_the_mean_size": null, "mean_absolute_difference_in_changes_between_members_as_percent_of_their_mean_size": null}, "HSE06 against r²SCAN+rVV10": {"on_each_member's_sign": {"agree": 0, "disagree": 0, "too_close_to_tell": 2}, "on_each_pair's_order": {"agree": 0, "disagree": 0, "too_close_to_tell": 1}, "mean_difference": 0.0025, "mean_absolute_difference_as_percent_of_the_mean_size": null, "mean_absolute_difference_in_changes_between_members_as_percent_of_their_mean_size": null}}}, {"quantity": "the highest climb to pass the defect, in the harder direction, less the clean wall's barrier, in eV", "methods_and_checks": ["Plane-wave PAW DFT at 0 K in the DFT code. The structures are r²SCAN+rVV10's, and the other methods are single points on those, scaled to their own lattices. These barriers are for a periodic cell, and none has been checked against a measurement. In AlN eight defects' effects on one changed by 100% of their mean size, on average, in a cell of twice the area."], "members": [{"member": "HfO₂", "note": "Switching carries the defect along, and a wall that leaves it behind wasn't calculated.", "r²SCAN+rVV10": 0.15, "r²SCAN": 0.159, "PBEsol": 0.146, "LDA": 0.139, "HSE06": 0.162}, {"member": "Hf₀.₅Zr₀.₅O₂ (ordered, in planes that alternate along c)", "note": "Switching carries the defect along, and a wall that leaves it behind wasn't calculated.", "r²SCAN+rVV10": 0.14, "r²SCAN": 0.15, "PBEsol": 0.137, "LDA": 0.131, "HSE06": 0.151}], "agreement": {"margin": 0.02, "all methods": {"on_each_member's_sign": {"agree": 2, "disagree": 0}, "on_each_pair's_order": {"agree": 0, "disagree": 0, "too_close_to_tell": 1}}, "r²SCAN against r²SCAN+rVV10": {"on_each_member's_sign": {"agree": 2, "disagree": 0}, "on_each_pair's_order": {"agree": 0, "disagree": 0, "too_close_to_tell": 1}, "mean_difference": 0.0095, "mean_absolute_difference_as_percent_of_the_mean_size": 6.6, "mean_absolute_difference_in_changes_between_members_as_percent_of_their_mean_size": null}, "PBEsol against r²SCAN+rVV10": {"on_each_member's_sign": {"agree": 2, "disagree": 0}, "on_each_pair's_order": {"agree": 0, "disagree": 0, "too_close_to_tell": 1}, "mean_difference": -0.0035, "mean_absolute_difference_as_percent_of_the_mean_size": 2.4, "mean_absolute_difference_in_changes_between_members_as_percent_of_their_mean_size": null}, "LDA against r²SCAN+rVV10": {"on_each_member's_sign": {"agree": 2, "disagree": 0}, "on_each_pair's_order": {"agree": 0, "disagree": 0, "too_close_to_tell": 1}, "mean_difference": -0.01, "mean_absolute_difference_as_percent_of_the_mean_size": 6.9, "mean_absolute_difference_in_changes_between_members_as_percent_of_their_mean_size": null}, "HSE06 against r²SCAN+rVV10": {"on_each_member's_sign": {"agree": 2, "disagree": 0}, "on_each_pair's_order": {"agree": 0, "disagree": 0, "too_close_to_tell": 1}, "mean_difference": 0.0115, "mean_absolute_difference_as_percent_of_the_mean_size": 7.9, "mean_absolute_difference_in_changes_between_members_as_percent_of_their_mean_size": null}}}]}